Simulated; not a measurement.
{"material": "P6₃/mmc Ti₂AlC(0001) on Pnma GeS(100)", "family": "metals on semiconductors and insulators", "design": {"substrate": "GeS", "film": "Ti2AlC", "fit": 1}, "method": "One abrupt interface between two stoichiometric slabs in vacuum, at 0 K, with the film strained to the substrate. Indices are on the axes of each space group's standard setting. Each crystal was relaxed beforehand in r²SCAN+rVV10 in VASP. The learned potential PET-MAD ranked its faces and endings, and with D3 chose the arrangement, and but for magnetic metals and some other magnets set the film's thinning and inner displacements and each slab's far face, which DFT holds as they are. r²SCAN+rVV10 in our DFT code (PAW, 480 eV, dipole correction) relaxed up to 6 Å on each side of the interface, and the same atoms of each slab alone, for up to three pairs of endings. The values are those of the pair with the highest work of separation less the cost of its two cuts, which is the potential's less what the bare slabs gain in DFT. Band edges are those of the unstrained bulk crystals in HSE06, plus any spin–orbit shift from r²SCAN in VASP, lined up by the atoms' potentials in each slab's middle, and followed to the interface along any field there.", "check_against_measurements": {"summary": "The barriers were compared with published measurements on 249 pairs, whatever face was measured and with a pair's two barriers related by its measured gap, and were 0.45 eV off for electrons and 0.53 for holes (root mean square), with the largest misses on wide gaps. Their differences between two substrates under one metal beat predicting none, though for electrons only narrowly without the gaps of over 5 eV, but those between two metals on one substrate didn't: they were 0.44 eV off against 0.38, though 70% of those measured at 0.2 eV or more had the right sign. The works were compared with those of 62 pairs, mostly from liquid drops on ceramics or glass and then raised by 28% (the median by which the solid metals' calculated surface energies exceed their liquids' measured surface tensions), and were 0.76 J/m² too high on average, most of all on nitrides, SiC and diamond, and their differences were worse than predicting none (1.04 against 0.54 J/m²). The dipole is unchecked. Where two metals' barriers were calculated to differ by 0.65 eV or more, the measured difference was typically a third of that, so a ranking of metals is the calculation's, and may not hold in real contacts. The 25 electron barriers that were calculated at 0.6 eV or less, with 1.5 eV or more for holes, were 0.5 eV too low on average. About a fifth of the library was added after this comparison: most of its magnets, ordered alloys and semimetals, every crystal of over 24 atoms, and those with Pr, Nd or a noble gas. Eleven electron barriers with those metals, seven of them Cr's, were then 0.77 eV off, or 0.43 without Cr on BN, which was 2.2 eV too low. Three more were stopped unfinished.", "properties": {"electron barrier": {"bar": "missed, with an error in a change of substrate of 0.63 eV, against a bar of 0.40 and 1.31 for predicting no change", "least_change_taken_as_resolved": "0.65 eV"}, "hole barrier": {"bar": "missed, with an error in a change of substrate of 0.80 eV, against a bar of 0.40 and 1.71 for predicting no change", "least_change_taken_as_resolved": "0.8 eV"}}, "failed": {"a barrier's change between two metals on one substrate": "an error of 0.44 eV, against a bar of 0.40 and 0.38 for predicting no change", "work of separation": "an error in a change of 1.04 J/m², against a bar of 0.45 and 0.54 for predicting no change"}}, "known_limit": "Against measurements of liquid metals on crystals with a gap, this method's works of separation did worse than predicting no change. They are those of ideal, clean faces, and can be many times the measured ones, above all on diamond, SiC and nitrides.", "warnings": ["Nothing tests how far the two crystals would react in time, or whether this interface could be grown. Other faces, endings or oxygen contents can give very different values."], "caution": "Some of these results are doubtful; see the notes after them.", "substrate": {"formula": "GeS", "space_group": "Pnma", "lattice_lengths_A": [10.519, 3.602, 4.409], "face": "(100)", "cells_in_the_ending": 1, "outer_planes_before_relaxing": "GeS, GeS at 2.5 Å", "on_the_relaxed_bare_face": "each element's outermost atom lies at a depth of 0.0 Å for Ge and 0.3 Å for S", "hse06_gap_eV": 1.69, "r2scan_rvv10_gap_without_spin_orbit_coupling_eV": 1.3, "spin_orbit_coupling_included": true, "bare_ionisation_energy_eV": 5.16, "bare_electron_affinity_eV": 3.47}, "film": {"formula": "Ti2AlC", "space_group": "P6_3/mmc", "lattice_lengths_A": [3.052, 3.052, 13.682], "face": "(0001)", "cells_in_the_ending": 1, "outer_planes_before_relaxing": "Ti, C at 1.1 Å, Ti at 2.3 Å", "on_the_relaxed_bare_face": "each element's outermost atom lies at a depth of 0.0 Å for Ti, 1.1 Å for C and 4.6 Å for Al", "note": "The lattice lengths are the unstrained crystal's, and the bare levels the strained film's.", "bare_work_function_eV": 4.81}, "fit": "12 cells of Ti₂AlC(0001) on 6 of GeS(100), with [1-210] along [001], in 95.3 Å² and 216 atoms; the film is strained by +2.2% and −3.7% in the plane and +0.5% along its normal", "values": {"electron_barrier_eV": 0.35, "hole_barrier_eV": 1.34, "work_of_separation_J_per_m2": 3.06, "shortest_distance_across_A": 2.34, "interface_dipole_eV": 0.98}, "standard_errors": {}, "definitions": {"electron_barrier_eV": "The substrate's conduction edge less the Fermi level.", "hole_barrier_eV": "The Fermi level less the substrate's valence edge.", "work_of_separation_J_per_m2": "The energy to part the interface into two relaxed slabs, with the film still strained.", "shortest_distance_across_A": "The shortest distance between an atom of the substrate and one of the film.", "interface_dipole_eV": "How far joining raises the film's levels against the substrate's, from where a common vacuum level puts them."}, "search": ["the learned potential PET-MAD, with D3's dispersion, relaxed 32 placings of 2 pairs of endings, and has a work of separation of 3.35 J/m² for this one", "GeS ends, before relaxing and in one cell of its face, in GeS, GeS at 2.5 Å", "Ti₂AlC ends, before relaxing and in one cell of its face, in Ti, C at 1.1 Å, Ti at 2.3 Å"], "other_endings": [], "bonding": "shortest distance across 2.34 Å (Ti–S, the film's atom first); contacts within 1.17 times their covalent radii and 0.7 Å of both atoms' shortest: Ti–S 14.7 per nm² at 2.34–2.72 Å, Ti–Ge 18.9 per nm² at 2.53–3.15 Å", "structure": {"cell_A": [[0.0, 8.819, 0.0], [-10.806, 0.0, 0.0], [0.0, 0.0, 51.2]], "symbols": "Ge S S Ge Ge S S Ge Ge S S Ge Ge S S Ge Ge S S Ge Ge S S Ge Ge S S Ge Ge S S Ge Ge S S Ge Ge S S Ge Ge S S Ge Ge S S Ge Ge S S Ge Ge S S Ge Ge S S Ge Ge S S Ge Ge S S Ge Ge S S Ge Ge S S Ge Ge S S Ge Ge S S Ge Ge S S Ge Ge S S Ge Ge S S Ge Ge S S Ge Ge S S Ge Ge S S Ge Ge S S Ge Ge S S Ge Ge S S Ge Al Ti C Ti Al Ti C Ti Al Ti C Ti Al Ti C Ti Al Ti C Ti Al Ti C Ti Al Ti C Ti Al Ti C Ti Al Ti C Ti Al Ti C Ti Al Ti C Ti Al Ti C Ti Al Ti C Ti Al Ti C Ti Al Ti C Ti Al Ti C Ti Al Ti C Ti Al Ti C Ti Al Ti C Ti Al Ti C Ti Al Ti C Ti Al Ti C Ti Al Ti C Ti Al Ti C Ti", "substrate_atoms": 120, "positions_from_the_learned_potential_A": [[-4.5, 2.65, 6.71], [-6.3, 4.25, 7.02], [-4.5, 2.06, 9.05], [-6.3, 0.46, 9.35], [-4.5, 3.83, 12.07], [-6.3, 2.24, 12.37], [-4.5, 0.03, 14.44], [-6.3, 1.63, 14.73], [-4.5, 2.78, 17.33], [-6.3, 4.38, 17.63], [-4.5, 2.17, 19.7], [-6.3, 0.58, 19.99], [-4.5, 3.83, 22.59], [-6.3, 2.24, 22.89], [-4.5, 0.03, 24.96], [-6.3, 1.63, 25.25], [-3.95, 1.99, 28.99], [-6.82, 5.1, 28.97], [-4.94, 3.69, 31.4], [-4.92, 0.76, 30.97], [-4.5, 7.06, 6.71], [-6.3, 8.66, 7.02], [-4.5, 6.47, 9.05], [-6.3, 4.87, 9.35], [-4.5, 8.24, 12.07], [-6.3, 6.64, 12.37], [-4.5, 4.44, 14.44], [-6.3, 6.03, 14.73], [-4.5, 7.19, 17.33], [-6.3, 8.79, 17.63], [-4.5, 6.58, 19.7], [-6.3, 4.99, 19.99], [-4.5, 8.24, 22.59], [-6.3, 6.64, 22.89], [-4.5, 4.44, 24.96], [-6.3, 6.03, 25.25], [-4.55, 7.42, 27.41], [-6.27, 8.78, 28.08], [-4.09, 7.45, 31.24], [-7.74, 5.07, 30.99], [-0.9, 2.65, 6.71], [-2.7, 4.25, 7.02], [-0.9, 2.06, 9.05], [-2.7, 0.46, 9.35], [-0.9, 3.83, 12.07], [-2.7, 2.24, 12.37], [-0.9, 0.03, 14.44], [-2.7, 1.63, 14.73], [-0.9, 2.78, 17.33], [-2.7, 4.38, 17.63], [-0.9, 2.17, 19.7], [-2.7, 0.58, 19.99], [-0.9, 3.83, 22.59], [-2.7, 2.24, 22.89], [-0.9, 0.03, 24.96], [-2.7, 1.63, 25.25], [-1.02, 3.34, 28.08], [-2.44, 5.07, 28.97], [-0.2, 2.37, 30.47], [-2.45, 2.05, 31.0], [-0.9, 7.06, 6.71], [-2.7, 8.66, 7.02], [-0.9, 6.47, 9.05], [-2.7, 4.87, 9.35], [-0.9, 8.24, 12.07], [-2.7, 6.64, 12.37], [-0.9, 4.44, 14.44], [-2.7, 6.03, 14.73], [-0.9, 7.19, 17.33], [-2.7, 8.79, 17.63], [-0.9, 6.58, 19.7], [-2.7, 4.99, 19.99], [-0.9, 8.24, 22.59], [-2.7, 6.64, 22.89], [-0.9, 4.44, 24.96], [-2.7, 6.03, 25.25], [-0.82, 7.53, 28.05], [-2.83, 0.07, 28.03], [-0.7, 7.67, 30.5], [-1.98, 4.81, 31.14], [-8.11, 2.65, 6.71], [-9.9, 4.25, 7.02], [-8.1, 2.06, 9.05], [-9.9, 0.46, 9.35], [-8.1, 3.83, 12.07], [-9.91, 2.24, 12.37], [-8.1, 0.03, 14.44], [-9.91, 1.63, 14.73], [-8.1, 2.78, 17.33], [-9.91, 4.38, 17.63], [-8.1, 2.17, 19.7], [-9.91, 0.58, 19.99], [-8.1, 3.83, 22.59], [-9.91, 2.24, 22.89], [-8.1, 0.03, 24.96], [-9.91, 1.63, 25.25], [-8.11, 3.42, 27.89], [-9.98, 4.72, 28.13], [-7.76, 2.23, 31.28], [-9.8, 0.44, 30.65], [-8.11, 7.06, 6.71], [-9.9, 8.66, 7.02], [-8.1, 6.47, 9.05], [-9.9, 4.87, 9.35], [-8.1, 8.24, 12.07], [-9.91, 6.64, 12.37], [-8.1, 4.44, 14.44], [-9.91, 6.03, 14.73], [-8.1, 7.19, 17.33], [-9.91, 8.79, 17.63], [-8.1, 6.58, 19.7], [-9.91, 4.99, 19.99], [-8.1, 8.24, 22.59], [-9.91, 6.64, 22.89], [-8.1, 4.44, 24.96], [-9.91, 6.03, 25.25], [-8.01, 7.44, 27.44], [-9.6, 0.28, 28.23], [-7.57, 7.69, 31.3], [-10.3, 5.73, 31.03], [-4.94, 3.49, 44.49], [-3.18, 3.49, 42.25], [-4.09, 4.96, 41.08], [-4.99, 3.49, 39.93], [-3.21, 3.49, 37.67], [-5.0, 3.47, 35.42], [-4.09, 4.97, 34.3], [-3.19, 3.51, 33.1], [-10.34, 3.49, 44.49], [-8.58, 3.49, 42.25], [-9.49, 4.96, 41.08], [-10.4, 3.49, 39.93], [-8.62, 3.49, 37.67], [-10.39, 3.46, 35.42], [-9.48, 4.95, 34.32], [-8.55, 3.49, 33.12], [-2.24, 2.02, 44.49], [-0.48, 2.02, 42.25], [-1.39, 3.49, 41.08], [-2.29, 2.02, 39.93], [-0.51, 2.02, 37.67], [-2.3, 2.0, 35.4], [-1.39, 3.46, 34.29], [-0.54, 2.01, 33.03], [-4.94, 0.55, 44.49], [-3.18, 0.55, 42.25], [-4.09, 2.02, 41.08], [-4.99, 0.55, 39.93], [-3.21, 0.55, 37.67], [-5.01, 0.56, 35.4], [-4.09, 2.01, 34.25], [-3.2, 0.52, 33.08], [-7.64, 2.02, 44.49], [-5.88, 2.02, 42.25], [-6.79, 3.49, 41.08], [-7.7, 2.02, 39.93], [-5.91, 2.02, 37.67], [-7.7, 2.0, 35.38], [-6.79, 3.49, 34.26], [-5.89, 2.05, 33.01], [-10.34, 0.55, 44.49], [-8.58, 0.55, 42.25], [-9.49, 2.02, 41.08], [-10.4, 0.55, 39.93], [-8.62, 0.55, 37.67], [-10.39, 0.55, 35.36], [-9.5, 2.01, 34.18], [-8.55, 0.54, 32.98], [-2.24, 7.9, 44.49], [-0.48, 7.9, 42.25], [-1.39, 0.55, 41.08], [-2.29, 7.9, 39.93], [-0.51, 7.9, 37.67], [-2.27, 7.92, 35.42], [-1.38, 0.54, 34.21], [-0.44, 7.87, 33.04], [-4.94, 6.43, 44.49], [-3.18, 6.43, 42.25], [-4.09, 7.9, 41.08], [-4.99, 6.43, 39.93], [-3.21, 6.43, 37.67], [-5.0, 6.44, 35.43], [-4.08, 7.9, 34.32], [-3.17, 6.43, 33.18], [-7.64, 7.9, 44.49], [-5.88, 7.9, 42.25], [-6.79, 0.55, 41.08], [-7.7, 7.9, 39.93], [-5.91, 7.9, 37.67], [-7.7, 7.92, 35.39], [-6.78, 0.55, 34.2], [-5.86, 7.92, 33.04], [-10.34, 6.43, 44.49], [-8.58, 6.43, 42.25], [-9.49, 7.9, 41.08], [-10.4, 6.43, 39.93], [-8.62, 6.43, 37.67], [-10.38, 6.45, 35.44], [-9.49, 7.9, 34.21], [-8.57, 6.42, 33.12], [-2.24, 4.96, 44.49], [-0.48, 4.96, 42.25], [-1.39, 6.43, 41.08], [-2.29, 4.96, 39.93], [-0.51, 4.96, 37.67], [-2.29, 4.95, 35.45], [-1.37, 6.45, 34.29], [-0.48, 4.97, 33.25], [-7.64, 4.96, 44.49], [-5.88, 4.96, 42.25], [-6.79, 6.43, 41.08], [-7.7, 4.96, 39.93], [-5.91, 4.96, 37.67], [-7.69, 4.97, 35.44], [-6.78, 6.45, 34.27], [-5.86, 4.95, 33.15]], "relaxed_positions_A": [[-4.5, 2.65, 6.71], [-6.3, 4.25, 7.02], [-4.5, 2.06, 9.05], [-6.3, 0.46, 9.35], [-4.5, 3.83, 12.07], [-6.3, 2.24, 12.37], [-4.5, 0.03, 14.44], [-6.3, 1.63, 14.73], [-4.5, 2.78, 17.33], [-6.3, 4.38, 17.63], [-4.5, 2.17, 19.7], [-6.3, 0.58, 19.99], [-4.5, 3.83, 22.59], [-6.3, 2.24, 22.89], [-4.5, 0.03, 24.96], [-6.3, 1.63, 25.25], [-3.88, 2.0, 28.97], [-6.83, 5.08, 28.91], [-4.92, 3.74, 31.38], [-4.91, 0.79, 30.97], [-4.5, 7.06, 6.71], [-6.3, 8.66, 7.02], [-4.5, 6.47, 9.05], [-6.3, 4.87, 9.35], [-4.5, 8.24, 12.07], [-6.3, 6.64, 12.37], [-4.5, 4.44, 14.44], [-6.3, 6.03, 14.73], [-4.5, 7.19, 17.33], [-6.3, 8.79, 17.63], [-4.5, 6.58, 19.7], [-6.3, 4.99, 19.99], [-4.5, 8.24, 22.59], [-6.3, 6.64, 22.89], [-4.5, 4.44, 24.96], [-6.3, 6.03, 25.25], [-4.52, 7.45, 27.38], [-6.24, 8.78, 28.08], [-4.03, 7.5, 31.26], [-7.84, 5.19, 30.89], [-0.9, 2.65, 6.71], [-2.7, 4.25, 7.02], [-0.9, 2.06, 9.05], [-2.7, 0.46, 9.35], [-0.9, 3.83, 12.07], [-2.7, 2.24, 12.37], [-0.9, 0.03, 14.44], [-2.7, 1.63, 14.73], [-0.9, 2.78, 17.33], [-2.7, 4.38, 17.63], [-0.9, 2.17, 19.7], [-2.7, 0.58, 19.99], [-0.9, 3.83, 22.59], [-2.7, 2.24, 22.89], [-0.9, 0.03, 24.96], [-2.7, 1.63, 25.25], [-0.98, 3.27, 28.16], [-2.44, 5.04, 28.94], [-0.06, 2.52, 30.49], [-2.39, 2.03, 31.01], [-0.9, 7.06, 6.71], [-2.7, 8.66, 7.02], [-0.9, 6.47, 9.05], [-2.7, 4.87, 9.35], [-0.9, 8.24, 12.07], [-2.7, 6.64, 12.37], [-0.9, 4.44, 14.44], [-2.7, 6.03, 14.73], [-0.9, 7.19, 17.33], [-2.7, 8.79, 17.63], [-0.9, 6.58, 19.7], [-2.7, 4.99, 19.99], [-0.9, 8.24, 22.59], [-2.7, 6.64, 22.89], [-0.9, 4.44, 24.96], [-2.7, 6.03, 25.25], [-0.78, 7.5, 27.98], [-2.78, 0.1, 27.98], [-0.79, 7.69, 30.42], [-2.05, 4.8, 31.1], [-8.11, 2.65, 6.71], [-9.9, 4.25, 7.02], [-8.1, 2.06, 9.05], [-9.9, 0.46, 9.35], [-8.1, 3.83, 12.07], [-9.91, 2.24, 12.37], [-8.1, 0.03, 14.44], [-9.91, 1.63, 14.73], [-8.1, 2.78, 17.33], [-9.91, 4.38, 17.63], [-8.1, 2.17, 19.7], [-9.91, 0.58, 19.99], [-8.1, 3.83, 22.59], [-9.91, 2.24, 22.89], [-8.1, 0.03, 24.96], [-9.91, 1.63, 25.25], [-8.16, 3.42, 27.84], [-10.0, 4.75, 28.0], [-7.75, 2.19, 31.28], [-9.91, 0.45, 30.71], [-8.11, 7.06, 6.71], [-9.9, 8.66, 7.02], [-8.1, 6.47, 9.05], [-9.9, 4.87, 9.35], [-8.1, 8.24, 12.07], [-9.91, 6.64, 12.37], [-8.1, 4.44, 14.44], [-9.91, 6.03, 14.73], [-8.1, 7.19, 17.33], [-9.91, 8.79, 17.63], [-8.1, 6.58, 19.7], [-9.91, 4.99, 19.99], [-8.1, 8.24, 22.59], [-9.91, 6.64, 22.89], [-8.1, 4.44, 24.96], [-9.91, 6.03, 25.25], [-7.98, 7.45, 27.38], [-9.6, 0.2, 28.23], [-7.5, 7.67, 31.29], [-10.33, 5.82, 31.05], [-4.98, 3.48, 44.49], [-3.22, 3.49, 42.25], [-4.13, 4.95, 41.08], [-5.03, 3.49, 39.93], [-3.25, 3.49, 37.67], [-5.02, 3.47, 35.42], [-4.11, 4.96, 34.3], [-3.22, 3.5, 33.12], [-10.38, 3.48, 44.49], [-8.62, 3.49, 42.25], [-9.53, 4.95, 41.08], [-10.44, 3.49, 39.93], [-8.66, 3.49, 37.67], [-10.4, 3.47, 35.4], [-9.5, 4.96, 34.29], [-8.57, 3.49, 33.08], [-2.28, 2.01, 44.49], [-0.52, 2.02, 42.25], [-1.43, 3.48, 41.08], [-2.33, 2.02, 39.93], [-0.55, 2.02, 37.67], [-2.29, 2.0, 35.41], [-1.4, 3.46, 34.27], [-0.53, 2.01, 33.05], [-4.98, 0.54, 44.49], [-3.22, 0.55, 42.25], [-4.13, 2.01, 41.08], [-5.03, 0.55, 39.93], [-3.25, 0.55, 37.67], [-5.02, 0.56, 35.39], [-4.1, 2.01, 34.25], [-3.2, 0.52, 33.09], [-7.68, 2.01, 44.49], [-5.92, 2.02, 42.25], [-6.83, 3.48, 41.08], [-7.74, 2.02, 39.93], [-5.95, 2.02, 37.67], [-7.72, 2.01, 35.37], [-6.81, 3.5, 34.24], [-5.89, 2.06, 33.02], [-10.38, 0.54, 44.49], [-8.62, 0.55, 42.25], [-9.53, 2.01, 41.08], [-10.44, 0.55, 39.93], [-8.66, 0.55, 37.67], [-10.4, 0.55, 35.36], [-9.5, 2.01, 34.17], [-8.56, 0.54, 32.98], [-2.28, 7.89, 44.49], [-0.52, 7.9, 42.25], [-1.43, 0.55, 41.08], [-2.33, 7.9, 39.93], [-0.55, 7.9, 37.67], [-2.27, 7.91, 35.41], [-1.38, 0.54, 34.2], [-0.45, 7.87, 33.04], [-4.98, 6.42, 44.49], [-3.22, 6.43, 42.25], [-4.13, 7.89, 41.08], [-5.03, 6.43, 39.93], [-3.25, 6.43, 37.67], [-5.02, 6.44, 35.44], [-4.09, 7.9, 34.33], [-3.2, 6.43, 33.19], [-7.68, 7.89, 44.49], [-5.92, 7.9, 42.25], [-6.83, 0.55, 41.08], [-7.74, 7.9, 39.93], [-5.95, 7.9, 37.67], [-7.72, 7.92, 35.39], [-6.8, 0.56, 34.2], [-5.88, 7.91, 33.06], [-10.38, 6.42, 44.49], [-8.62, 6.43, 42.25], [-9.53, 7.89, 41.08], [-10.44, 6.43, 39.93], [-8.66, 6.43, 37.67], [-10.4, 6.45, 35.43], [-9.5, 7.91, 34.21], [-8.6, 6.42, 33.12], [-2.28, 4.95, 44.49], [-0.52, 4.96, 42.25], [-1.43, 6.42, 41.08], [-2.33, 4.96, 39.93], [-0.55, 4.96, 37.67], [-2.31, 4.95, 35.45], [-1.39, 6.44, 34.27], [-0.52, 4.97, 33.21], [-7.68, 4.95, 44.49], [-5.92, 4.96, 42.25], [-6.83, 6.42, 41.08], [-7.74, 4.96, 39.93], [-5.95, 4.96, 37.67], [-7.71, 4.97, 35.42], [-6.8, 6.45, 34.26], [-5.88, 4.96, 33.14]], "largest_force_eV_per_A": 0.075}, "notes_on_the_results": {"warnings": ["The joined cell has rearranged, moving an atom of S in GeS by 2.0 Å, and another search could end elsewhere.", "The crystals have begun to react or mix, and the values include that. These atoms have lost at least half of their shortest bonds to their own crystal, and are bonded to the other: 1 S of GeS (from Ge to Ti) and 1 Ge of GeS (from S to Ti)."]}, "run_times": ["structure search with the learned potential PET-MAD and D3 (216 atoms): 314 s on 16 vCPUs (Intel Xeon).", "r²SCAN+rVV10 potentials and edges of a bulk crystal in our DFT code (8 atoms): 6 s on 16 vCPUs (Intel Xeon).", "HSE06 band edges of a bulk crystal in our DFT code (8 atoms): 6 s on 16 vCPUs (AMD EPYC).", "r²SCAN+rVV10 relaxation of a slab in our DFT code, 3 runs (96 to 216 atoms): 110 to 852 s each on 16 vCPUs (Intel Xeon).", "r²SCAN+rVV10 single point of a slab in our DFT code (216 atoms): 535 s on 60 vCPUs (Intel Xeon).", "r²SCAN+rVV10 single point of a slab in our DFT code, 2 runs (96 to 120 atoms): 132 to 187 s each on 16 vCPUs (Intel Xeon)."]}